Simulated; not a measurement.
{"title": "Diffusion of Na through NbB₂, as an interstitial", "series": ["Guests in NbB₂, between the sites", "Na in conducting borides, oxides and phosphides, between the sites"], "method": "Plane-wave PAW DFT in our DFT code, in a neutral periodic cell of the ideal crystal, of fixed size, at 0 K, with no zero-point energy or spin–orbit coupling. The learned potential PET-OMat-S 1.0 proposed starting structures, and gives none of the values. r²SCAN relaxed them with quicker settings: a 2×2×2 k-mesh, a smearing of 0.2 eV, coarser grids, larger cores for a host's late metals, and plane waves that fade out around 390 eV. r²SCAN's energies are single points at those structures, on a 6×6×5 mesh (interpolated from a coarser one) with that cutoff at 390 eV and a search for lower electronic and magnetic states, and are extrapolated from a smearing of 0.1 eV to none. PBEsol, RPBE and optB86b-vdW gave single points on the coarse mesh, with spin only where r²SCAN has moments and with those structures stretched to each one's own lattice, and take r²SCAN's correction for the mesh.", "search": "The potential found 13 forms and tried 61 paths between them. r²SCAN then made 17 relaxations, screened the saddles that could matter by single points, and made 14 climbing-image elastic bands, from bent starts. No saddle's vibrations were calculated. The search lets the guest push out a host atom that stays near, but adds no other defect to the ideal crystal. This is diffusion through the perfect lattice, while in a real film grain boundaries are often much faster.", "definitions": "The migration barrier is the highest saddle of the lowest path found on which the guest can travel without end, over the defect's lowest form. The highest saddle over the guest's own element is the solution energy plus the barrier. The guest comes from body-centred cubic Na. A relaxation volume is by how much the defect would swell the crystal at a fixed shape (which the bulk modulus also assumes), and directions are on the conventional cell's three axes.", "known_errors": "Interstitials' barriers in compounds haven't been checked against measurements. In tests, a final mesh 1.6 times as dense moved 9 barriers by 0.01 eV on average (0.4% of their size, and 0.03 eV at most), and 21 vacancies' formation energies by 0.03 eV on average (1.4% of their size, and 0.13 eV at most). Cells of twice the size moved 14 barriers by 0.09 eV on average (3.0% of their size, and 0.39 eV at most), and 12 vacancies' formation energies by 0.07 eV on average (2.3% of their size, and 0.29 eV at most). VASP in our DFT code's place moved 7 barriers by 0.01 eV on average (0.3% of their size, and 0.02 eV at most), and 4 vacancies' formation energies by 0.01 eV on average (0.3% of their size, and 0.02 eV at most). The search can miss a lower path or form. Of 53 routes that a test searched again, twice as hard and with other potentials, 4 ended with a saddle or a resting form over 0.1 eV lower, and 2 with one that much higher, by up to 23% of the barrier. ", "host": {"name": "NbB₂", "structure": "AlB₂ type", "space_group": "P6/mmm (191)", "r²SCAN lattice constants, Å": [3.102, 3.102, 3.324], "r²SCAN bulk modulus, GPa": 297, "supercell": "192 sites, at least 12.41 Å from their images", "formation energy, eV per atom": {"r²SCAN": -0.75, "PBEsol": -0.79, "RPBE": -0.71, "optB86b-vdW": -0.74}, "r²SCAN mean Bader charges, e": {"Nb": 1.42, "B": -0.71}}, "values": {"migration barrier, eV": {"r²SCAN": 0.85, "PBEsol": 0.81, "RPBE": 0.96, "optB86b-vdW": 0.83}, "solution energy, eV": {"r²SCAN": 11.44, "PBEsol": 11.72, "RPBE": 11.43, "optB86b-vdW": 11.3}, "highest saddle over the guest's own element, eV": {"r²SCAN": 12.29, "PBEsol": 12.53, "RPBE": 12.4, "optB86b-vdW": 12.14}, "directions": "That barrier is for travel within the (0 0 1) plane or any equivalent.", "migration barrier in all three dimensions, eV": {"r²SCAN": 1.54, "PBEsol": 1.61, "RPBE": 1.56, "optB86b-vdW": 1.57}, "with the guest never resting on a host atom's site": {"lowest such form over the lowest of all, eV": {"r²SCAN": 0.49, "PBEsol": 0.45, "RPBE": 0.66, "optB86b-vdW": 0.47}, "migration barrier from that form, eV": {"r²SCAN": 0.36, "PBEsol": 0.36, "RPBE": 0.31, "optB86b-vdW": 0.37}}, "agreement": "r²SCAN, PBEsol, RPBE and optB86b-vdW put the migration barrier from 0.81 to 0.96 eV, a spread of 18% of r²SCAN's value."}, "rates": {"about": "Each is log₁₀ of a rate in s⁻¹, as ν exp(−E/kT) with that functional's energy. ν is 4.8 THz, the frequency in a sine-shaped well of the limiting hop's r²SCAN height, length and mass. That leaves out the entropy and the number of equivalent hops, which can add two or more decades, and an error of 0.1 eV is 0.75 decades at 400 °C.", "one interstitial's passages over the highest saddle": {"100 °C": {"r²SCAN": 1.1, "PBEsol": 1.7, "RPBE": -0.3, "optB86b-vdW": 1.4}, "400 °C": {"r²SCAN": 6.3, "PBEsol": 6.6, "RPBE": 5.5, "optB86b-vdW": 6.4}, "800 °C": {"r²SCAN": 8.7, "PBEsol": 8.9, "RPBE": 8.1, "optB86b-vdW": 8.8}}}, "the lowest form, in r²SCAN": {"form": "The guest is on a site of B, 0.02 Å from its centre. Empty or shared site: B (1.8 Å from the guest). An atom of B (2.1 Å from the guest) lies off the sites, 1.56 Å from an atom of B. An atom of B (2.1 Å from the guest) lies off the sites, 1.56 Å from an atom of B.", "guest's nearest atoms' distances, Å": {"B": [2.08, 2.08, 2.12, 2.12], "Nb": [2.59, 2.59, 2.64, 2.64, 2.64, 2.64]}, "guest's moment, μB": 0.0, "relaxation volume, Å³": 22.5, "atoms around the guest (x y z from it, Å)": "B 1.78 1.07 0.00; B -1.78 1.07 0.00; B 0.00 -1.97 0.78; B 0.00 -1.97 -0.78; Nb 0.00 1.91 1.75; Nb 0.00 1.91 -1.75; Nb 1.65 -0.90 1.86; Nb -1.65 -0.90 1.86; Nb -1.65 -0.90 -1.86; Nb 1.65 -0.90 -1.86; B 1.43 -2.62 0.00; B -1.43 -2.62 0.00; B 3.11 0.02 0.00; B -3.11 0.02 0.00; B 1.57 2.74 0.00; B -1.57 2.74 0.00; B 0.00 0.03 3.32; B 0.00 0.03 -3.32"}, "the highest saddle, in r²SCAN": {"on a hop in which": "the guest moves 1.8 Å", "guest's nearest atoms' distances, Å": {"B": [1.95, 2.09, 2.25, 2.4, 2.51, 2.51], "Nb": [2.13, 2.13]}, "guest's Bader charge, e": 0.68, "guest's Bader volume, Å³": 5.0, "guest's moment, μB": 0.0, "relaxation volume, Å³": 19.7, "atoms around the guest (x y z from it, Å)": "B 0.00 0.85 -1.76; B 0.00 -1.38 -1.57; Nb -2.00 -0.38 0.63; Nb 2.00 -0.38 0.63; B 0.00 0.61 2.16; B 0.00 -1.18 2.09; B -1.53 1.51 -1.29; B 1.53 1.51 -1.29; Nb 0.00 2.52 0.47; B -1.55 -2.06 -1.25; B 1.55 -2.06 -1.25; Nb 0.00 -2.95 0.44; B -1.57 1.49 2.09; B 1.57 1.49 2.09; Nb -1.56 -0.29 -2.99; Nb 1.56 -0.29 -2.99; B -1.58 -2.10 2.14; B 1.58 -2.10 2.14; B -3.10 0.60 -1.25; B 3.10 0.60 -1.25"}, "path": {"about": "Energies here are r²SCAN's with the quicker settings, over form A, which is the lowest with the final ones. These hops can be repeated without end, and each round advances the guest by 1.55 Å along [0 1 0] on average.", "forms": {"A": {"energy, eV": 0.0, "form": "The guest is on a site of B, 0.02 Å from its centre. Empty or shared site: B (1.8 Å from the guest). An atom of B (2.1 Å from the guest) lies off the sites, 1.56 Å from an atom of B. An atom of B (2.1 Å from the guest) lies off the sites, 1.56 Å from an atom of B."}, "B": {"energy, eV": 0.52, "form": "The guest lies off the sites, 1.66 Å from the nearest."}}, "hops": [{"from": "B", "to": "B", "in which": "the guest moves 1.8 Å", "top, eV": 0.87}]}, "notes_on_the_results": {"doubts": ["In r²SCAN this ideal crystal would gain by forming vacancies at any chemical potentials, so a real one probably differs from it, and nothing is given for an equilibrium."]}, "run_times": ["r²SCAN relaxation of the perfect supercell, in our DFT code (192 atoms): 84 s on 16 vCPUs (AMD EPYC).", "r²SCAN single points at the full cutoff, on the fine mesh with a search for lower electronic states, and on the coarse mesh, in our DFT code (192 atoms): 821 s on 16 vCPUs (AMD EPYC).", "single points in PBEsol, RPBE, optB86b-vdW, in our DFT code (192 atoms): 158 s on 8 vCPUs (AMD EPYC).", "relaxations of a reference crystal or molecule in each functional, in our DFT code, 8 runs (1 to 36 atoms): 5 to 49 s each on 8 vCPUs (AMD EPYC).", "a search for forms and paths with the learned potential PET-OMat-S 1.0, which only proposes structures (193 atoms): 1,861 s on 8 vCPUs (AMD EPYC).", "a stretch of the search for the lowest path, which is many r²SCAN relaxations and elastic bands, in our DFT code (193 atoms): 388 s on one H100.", "r²SCAN single points at the full cutoff, on the fine mesh with a search for lower electronic states, and on the coarse mesh, in our DFT code, 4 runs (193 atoms): 30 to 36 s each on one H100.", "single points in PBEsol, RPBE, optB86b-vdW, in our DFT code (193 atoms): 25 s on one H100."]}